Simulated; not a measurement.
{"formula": "GdRuO4", "space_group": "P-1", "property": "magnetic ground state among collinear orders", "method": {"name": "r²SCAN", "program": "dft", "known_error": "On compounds whose moments are Gd's in our tests, it told rightly whether a magnet has a net moment or is an antiferromagnet in 74 of 88, and gave a net moment to 14 of the 68 antiferromagnets."}, "notes": ["The moments are spins alone, and a site's is that within a sphere whose radius is about 0.4 of its atom's shortest bond. That holds only a third to three quarters of a 4d or 5d ion's spin.", "A label such as Gd2 counts that element's sites, in the structure's order."], "caution": "Some of these results are doubtful; see the notes after them.", "values": {"magnetic_order": "ferrimagnetic", "kind_of_order_is_decided_in_this_method": false, "net_moment_μB_per_formula_unit": 3.5, "magnetisation_T": 0.55, "site_moments_μB": {"Gd2": 6.86, "Gd1": [6.82, -6.82], "Ru1": -1.34, "Ru2": 1.39, "O2": -0.07, "O8": 0.05, "O7": -0.17, "O1": 0.1, "O3": 0.06}, "list_of_orders": [{"order": "spins opposed in all of the Ru–Ru pairs at 3.57 Å, all at 3.71 Å, none at 5.92 Å, all of the Gd–Gd pairs at 3.72 Å and all at 3.75 Å", "energy_meV_per_magnetic_atom": -216}, {"order": "spins opposed in all of the Ru–Ru pairs at 3.57 Å, all at 3.71 Å, all at 5.92 Å, all of the Gd–Gd pairs at 3.72 Å and none at 3.75 Å", "energy_meV_per_magnetic_atom": -216}, {"order": "the ground state's order (spins opposed in all of the Ru–Ru pairs at 3.57 Å, all at 3.71 Å, all at 5.92 Å, half of the Gd–Gd pairs at 3.72 Å and half at 3.75 Å)", "energy_meV_per_magnetic_atom": -215}, {"order": "Gd opposed to Ru", "energy_meV_per_magnetic_atom": -125}, {"order": "parallel spins (no moment on Ru)", "energy_meV_per_magnetic_atom": 0}]}, "structure": {"cell": {"a": 5.373, "b": 7.443, "c": 7.484, "alpha": 79.84, "beta": 87.46, "gamma": 89.53}, "sites": [["Gd", "2i", 0.2023, 0.4013, 0.3244], ["Gd", "2i", 0.2665, 0.8955, 0.3616], ["Ru", "2i", 0.2398, 0.2979, 0.834], ["Ru", "2i", 0.2814, 0.8019, 0.836], ["O", "2i", 0.0233, 0.8758, 0.67], ["O", "2i", 0.0424, 0.3268, 0.6136], ["O", "2i", 0.0871, 0.799, 0.0556], ["O", "2i", 0.1577, 0.5535, 0.8343], ["O", "2i", 0.3694, 0.0532, 0.8273], ["O", "2i", 0.3998, 0.2929, 0.0608], ["O", "2i", 0.4733, 0.629, 0.3094], ["O", "2i", 0.4989, 0.1772, 0.3889]], "relaxed_in": "r²SCAN", "starting_structure": "a guess, made by putting other elements into another crystal's structure, and relaxing or resizing it with learned potentials"}, "ground_state": {"method": "r²SCAN", "program": "dft", "energy_above_hull_meV_per_atom": 0}, "notes_on_the_results": {"notes": ["By their coarse meshes of k-points, the list's energies can be several meV off.", "The crystal's relaxation began in space group P2_1/c with 24 atoms in the primitive cell, and didn't keep that symmetry.", "The magnetic order is undecided, since the lowest states are too close to rank with confidence. One of them has a net moment of 7.0 μB per formula unit, and the values are for another. Ru spins are opposed in all of the Ru1–Ru2 pairs at 3.63 Å and in all at 3.69 Å. Gd spins are opposed in half of the Gd1–Gd2 pairs at 3.74 Å and in half at 3.76 Å. The pairs of Ru spins that O bridges at over 140° are Ru–O–Ru at 3.69 Å (145°) and 3.76 Å (147°), all opposed.", "This is the lowest state found from 53 collinear starts. The list's distances and energies, per Gd or Ru atom, are from rougher runs with fewer k-points, on the structure to which parallel spins first relaxed. With the two compared states relaxed and with the full k-points, this state lies 75 meV per Gd or Ru atom below parallel spins. The order that is lowest in the list ends 2.9 meV per Gd or Ru atom above this one. The list leaves out further states, from −215 up. In the list, the states at −125 and 0 are metals.", "Started afresh as the opposed orders were, parallel spins lie at −123 meV per Gd or Ru atom too, with another filling of the orbitals. So the differences from parallel spins in the list aren't couplings of the spins, and the order is in doubt.", "Without a U, the gap in r²SCAN of a compound with moments on an open d shell can be several times too narrow.", "The ground state leaves out spin–orbit coupling, which is strong on Ru, and can change or remove the moments, and with them the order and any gap."]}}